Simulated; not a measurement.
{"formula": "Fr3TeF8", "space_group": "I-42m", "property": "orbital make-up of the electronic states", "method": {"name": "r²SCAN, with Löwdin's projections of the states", "program": "our DFT code", "known_error": "In our tests on 61 crystals, our DFT code and VASP agreed within 0.05 eV on a centre and 1 point on a share nine times in ten, but another choice of orbitals often changes a share by 10 to 60% of itself, and typically moves a centre by 0.1 eV, or by 0.3 for an early metal's d and 0.7 for a metal's p."}, "notes": ["Our DFT code projects the states on free atoms' orbitals, made orthogonal by Löwdin's method, and our own script averages over energy, so counts and shares are approximate.", "A shell's centre is the mean energy of the middle 80% of its filled states, over all its element's atoms, and its marks are the means around their 10% and 90% points. Its count includes its share of the bonds, so a formally empty shell has one too.", "What a shell has below the lowest energy that is counted, as in the 2s bands of N, O and F, is left out, so its count can be short.", "Energies are from the valence-band top, and states are counted down to −12 eV, or −17 for Te 5s. A shell may have gaps between its marks, so its centre is a mean and needn't be a level. Weight in a distant band can pull a mark far out, and the centre too.", "The shares of the highest filled and the lowest empty state are means over any states that are degenerate with them. Those within 0.3 eV can differ, since a flatter band nearby can outweigh that state.", "The rest of the states lies in shells that aren't named, such as most elements' outer s, or in no orbital, as between the atoms. Most metals' empty p shells aren't projected on, so their neighbours' counts and shares take in part of that weight.", "These states are calculated without spin–orbit coupling, which would split Te 5p.", "The remaining notes are on the crystal's structure and ground state.", "Nearly all the compounds of Fr from which the hull is built are copies of like elements' compounds, so a missing competing phase is likelier than usual.", "r²SCAN can choose the wrong magnetic order, or give one to a crystal that really has none."], "caution": "The crystal's structure or ground state is in some doubt; see the notes after the results.", "structure": {"cell": {"a": 7.368, "c": 9.295}, "sites": [["Fr", "2a", 0, 0, 0], ["Fr", "4d", 0, 0.5, 0.25], ["Te", "2b", 0, 0, 0.5], ["F", "8i", 0.118, 0.118, 0.3165], ["F", "8i", 0.1903, 0.1903, 0.5643]], "relaxed_in": "r²SCAN", "starting_structure": "a guess, made by putting other elements into another crystal's structure, with its cell estimated from like compounds, by learned potentials and a fit to DFT's volumes"}, "values": {"filled_shells": {"Te 5s": {"electrons_per_atom": 1.4, "centre_eV": -9.47, "lower_mark_eV": -11.6, "upper_mark_eV": 0.0}, "Te 5p": {"electrons_per_atom": 1.3, "centre_eV": -6.59, "lower_mark_eV": -7.1, "upper_mark_eV": -5.9}, "F 2p": {"electrons_per_atom": 5.6, "centre_eV": -3.79, "lower_mark_eV": -6.3, "upper_mark_eV": -2.5}}, "shares_within_0.3_eV_of_the_valence_band_top_percent": {"F 2p": 62, "Te 5s": 32, "the rest": 5}, "shares_within_0.3_eV_of_the_conduction_band_bottom_percent": {"F 2p": 62, "Te 5s": 33, "the rest": 5}, "shares_of_the_highest_filled_state_percent": {"F 2p": 63, "Te 5s": 33, "the rest": 4}, "shares_of_the_lowest_empty_state_percent": {"F 2p": 61, "Te 5s": 31, "the rest": 8}}, "ground_state": {"method": "r²SCAN", "program": "our DFT code", "energy_above_hull_meV_per_atom": 14, "magnetic_order": "antiferromagnetic"}, "notes_on_the_results": {"notes": ["The remaining notes are on the crystal's structure and ground state.", "In r²SCAN, a gap as narrow as this crystal's is often half the real one, or less.", "By the formula's charges, its Te has a partly filled s shell, so in the real crystal those ions may split into two valences, and have no moments. In our tests the lowest forms of BaBiO₃, SrBiO₃ and BiO₂ had two Bi sites and no moments."]}, "run_times": {"this_property": ["Our DFT code, r²SCAN single point with density of states (24 atoms, 4×4×4 k-mesh, 384-point k-mesh for the density of states, spin-polarised): 5.3 min on 16 vCPUs (Intel Xeon)."]}}